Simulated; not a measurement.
{"series": "The (111) films of Mo3Al (A15) with both faces ending in Al", "what_changes": "the thickness", "about": "These values are gathered from the members' own records, and the series may have further members that aren't given here. A pair of members is compared in the methods that have both. The methods disagree on it if two put it in opposite orders, each by more than any stated margin, and it's otherwise too close to tell if one is within that margin. Signs are counted likewise. A percentage is null where the mean size is within the margin. Agreement between methods doesn't show that they're right.", "quantities": [{"quantity": "the ballistic conductance per area along [10-1], in 1/(fΩ m²)", "methods_and_checks": ["Plane-wave DFT in VASP, for perfect, free-standing cuts through the crystal, relaxed in r²SCAN in their shortest repeat, and scaled to each other method's lattice. PBEsol+SOC has spin–orbit coupling. Sizes are nominal. The ballistic conductance counts the open channels at 300 K, and isn't a resistivity. It hasn't been checked against measurements."], "members": [{"member": "0.46 nm, of Al4Mo9", "r²SCAN": 0.41, "PBEsol": 0.442, "RPBE": 0.418, "PBEsol+SOC": 0.437}, {"member": "0.75 nm, of Al6Mo15", "note": "In r²SCAN and PBEsol the conductance changes by over half within 0.1 eV of the chemical potential, so a small error in the levels would move it much.", "r²SCAN": 0.201, "PBEsol": 0.246, "RPBE": 0.227, "PBEsol+SOC": 0.235}], "agreement": {"margin": 0.01, "all methods": {"on_each_member's_sign": {"agree": 2, "disagree": 0}, "on_each_pair's_order": {"agree": 1, "disagree": 0}}, "PBEsol against r²SCAN": {"on_each_member's_sign": {"agree": 2, "disagree": 0}, "on_each_pair's_order": {"agree": 1, "disagree": 0}, "mean_difference": 0.0385, "mean_absolute_difference_as_percent_of_the_mean_size": 12.6, "mean_absolute_difference_in_changes_between_members_as_percent_of_their_mean_size": 6.2}, "RPBE against r²SCAN": {"on_each_member's_sign": {"agree": 2, "disagree": 0}, "on_each_pair's_order": {"agree": 1, "disagree": 0}, "mean_difference": 0.017, "mean_absolute_difference_as_percent_of_the_mean_size": 5.6, "mean_absolute_difference_in_changes_between_members_as_percent_of_their_mean_size": 8.6}, "PBEsol+SOC against r²SCAN": {"on_each_member's_sign": {"agree": 2, "disagree": 0}, "on_each_pair's_order": {"agree": 1, "disagree": 0}, "mean_difference": 0.0305, "mean_absolute_difference_as_percent_of_the_mean_size": 10.0, "mean_absolute_difference_in_changes_between_members_as_percent_of_their_mean_size": 3.3}}}, {"quantity": "the ballistic conductance per area along [1-21], in 1/(fΩ m²)", "methods_and_checks": ["Plane-wave DFT in VASP, for perfect, free-standing cuts through the crystal, relaxed in r²SCAN in their shortest repeat, and scaled to each other method's lattice. PBEsol+SOC has spin–orbit coupling. Sizes are nominal. The ballistic conductance counts the open channels at 300 K, and isn't a resistivity. It hasn't been checked against measurements."], "members": [{"member": "0.46 nm, of Al4Mo9", "r²SCAN": 0.404, "PBEsol": 0.439, "RPBE": 0.413, "PBEsol+SOC": 0.435}, {"member": "0.75 nm, of Al6Mo15", "note": "In r²SCAN and PBEsol the conductance changes by over half within 0.1 eV of the chemical potential, so a small error in the levels would move it much.", "r²SCAN": 0.2, "PBEsol": 0.243, "RPBE": 0.226, "PBEsol+SOC": 0.234}], "agreement": {"margin": 0.02, "all methods": {"on_each_member's_sign": {"agree": 2, "disagree": 0}, "on_each_pair's_order": {"agree": 1, "disagree": 0}}, "PBEsol against r²SCAN": {"on_each_member's_sign": {"agree": 2, "disagree": 0}, "on_each_pair's_order": {"agree": 1, "disagree": 0}, "mean_difference": 0.039, "mean_absolute_difference_as_percent_of_the_mean_size": 12.9, "mean_absolute_difference_in_changes_between_members_as_percent_of_their_mean_size": 3.9}, "RPBE against r²SCAN": {"on_each_member's_sign": {"agree": 2, "disagree": 0}, "on_each_pair's_order": {"agree": 1, "disagree": 0}, "mean_difference": 0.0175, "mean_absolute_difference_as_percent_of_the_mean_size": 5.8, "mean_absolute_difference_in_changes_between_members_as_percent_of_their_mean_size": 8.3}, "PBEsol+SOC against r²SCAN": {"on_each_member's_sign": {"agree": 2, "disagree": 0}, "on_each_pair's_order": {"agree": 1, "disagree": 0}, "mean_difference": 0.0325, "mean_absolute_difference_as_percent_of_the_mean_size": 10.8, "mean_absolute_difference_in_changes_between_members_as_percent_of_their_mean_size": 1.5}}}, {"quantity": "the excess energy over the bulk and any surplus element, for the nominal surface, as a mean of both faces, in J/m²", "methods_and_checks": ["Plane-wave DFT in VASP, for perfect, free-standing cuts through the crystal, relaxed in r²SCAN in their shortest repeat, and scaled to each other method's lattice. PBEsol+SOC has spin–orbit coupling. Sizes are nominal. The ballistic conductance counts the open channels at 300 K, and isn't a resistivity. It hasn't been checked against measurements."], "members": [{"member": "0.46 nm, of Al4Mo9", "r²SCAN": 2.88, "PBEsol": 2.97, "RPBE": 2.5}, {"member": "0.75 nm, of Al6Mo15", "note": "In r²SCAN and PBEsol the conductance changes by over half within 0.1 eV of the chemical potential, so a small error in the levels would move it much.", "r²SCAN": 2.98, "PBEsol": 3.08, "RPBE": 2.6}], "agreement": {"margin": 0.03, "all methods": {"on_each_member's_sign": {"agree": 2, "disagree": 0}, "on_each_pair's_order": {"agree": 1, "disagree": 0}}, "PBEsol against r²SCAN": {"on_each_member's_sign": {"agree": 2, "disagree": 0}, "on_each_pair's_order": {"agree": 1, "disagree": 0}, "mean_difference": 0.095, "mean_absolute_difference_as_percent_of_the_mean_size": 3.2, "mean_absolute_difference_in_changes_between_members_as_percent_of_their_mean_size": 10.0}, "RPBE against r²SCAN": {"on_each_member's_sign": {"agree": 2, "disagree": 0}, "on_each_pair's_order": {"agree": 1, "disagree": 0}, "mean_difference": -0.38, "mean_absolute_difference_as_percent_of_the_mean_size": 13.0, "mean_absolute_difference_in_changes_between_members_as_percent_of_their_mean_size": 0.0}}}]}